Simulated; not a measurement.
{"material": "F-43m YNiBi(100) on Fm-3m SrTe(100)", "family": "junctions of semiconductors and insulators", "design": {"substrate": "SrTe", "film": "YNiBi", "fit": 1}, "method": "One abrupt interface between two stoichiometric slabs in vacuum, at 0 K, with the film strained to the substrate. Indices are on the axes of each space group's standard setting. Each crystal was relaxed beforehand in r²SCAN+rVV10 in VASP. The learned potential PET-MAD ranked its faces and endings, and with D3 chose the arrangement, and but for magnetic metals and some other magnets set the film's thinning and inner displacements and each slab's far face, which DFT holds as they are. r²SCAN+rVV10 in our DFT code (PAW, 480 eV, dipole correction) relaxed up to 6 Å on each side of the interface, and the same atoms of each slab alone, for up to three pairs of endings. The values are those of the pair with the highest work of separation less the cost of its two cuts, which is the potential's less what the bare slabs gain in DFT. Band edges are those of the unstrained bulk crystals in HSE06, plus any spin–orbit shift from r²SCAN in VASP, lined up by the atoms' potentials in each slab's middle, and followed to the interface along any field there.", "check_against_measurements": {"summary": "The valence offsets were compared with published measurements on 103 pairs, whatever face was measured, and the conduction offsets on 40, many of them derived from measured gaps. They were 0.91 and 0.93 eV off (root mean square). Half of the valence offsets were within 0.38 eV, but 19 missed by over 1 eV, and the worst by 3.9 eV. Sorted afterwards, those with a face that is said to be made neutral by a partly filled plane, or with a warning of a field, did no better than predicting no change, and those with a gap of over 6 eV were about 1.2 eV off. The work and the dipole are unchecked. About a fifth of the library was added after this comparison: most of its magnets, ordered alloys and semimetals, every crystal of over 24 atoms, and those with Pr, Nd or a noble gas.", "properties": {"valence offset": {"bar": "missed, with a mean error in a change of 0.92 eV, against a bar of 0.35 and 1.76 for predicting no change", "least_change_taken_as_resolved": "0.95 eV"}, "conduction offset": {"bar": "missed, with a mean error in a change of 0.70 eV, against a bar of 0.35 and 1.42 for predicting no change", "least_change_taken_as_resolved": "0.95 eV"}}}, "known_limit": "Our DFT code often warns that a k-mesh, which is shifted off Γ, lacks the crystal's symmetry. For 107 bulk crystals with that warning, the HSE06 gaps were within 0.1 eV of VASP's. Its effect on the slabs is untested.", "warnings": ["Spin–orbit coupling may close or invert YNiBi's gap, which these edges don't allow for, so they may be out by a few tenths of an eV.", "Nothing tests how far the two crystals would react in time, or whether this interface could be grown. Other faces, endings or oxygen contents can give very different values."], "caution": "Some of these results are doubtful; see the notes after them.", "substrate": {"formula": "SrTe", "space_group": "Fm-3m", "lattice_lengths_A": [6.679, 6.679, 6.679], "face": "(100)", "cells_in_the_ending": 1, "outer_planes_before_relaxing": "SrTe, SrTe at 3.3 Å", "on_the_relaxed_bare_face": "each element's outermost atom lies at a depth of 0.0 Å for Te and 0.1 Å for Sr", "hse06_gap_eV": 2.2, "r2scan_rvv10_gap_without_spin_orbit_coupling_eV": 2.1, "spin_orbit_coupling_included": true, "bare_ionisation_energy_eV": 4.61, "bare_electron_affinity_eV": 2.42}, "film": {"formula": "YNiBi", "space_group": "F-43m", "lattice_lengths_A": [6.427, 6.427, 6.427], "face": "(100)", "cells_in_the_ending": 2, "outer_planes_before_relaxing": "Ni, Y₂Bi₂ at 1.6 Å", "on_the_relaxed_bare_face": "each element's outermost atom lies at a depth of 0.0 Å for Ni, 0.8 Å for Bi and 1.0 Å for Y", "note": "The lattice lengths are the unstrained crystal's, and the bare levels the strained film's.", "hse06_gap_eV": 0.22, "r2scan_rvv10_gap_without_spin_orbit_coupling_eV": 0.3, "spin_orbit_coupling_included": true, "bare_ionisation_energy_eV": 3.78, "bare_electron_affinity_eV": 3.56}, "fit": "2 cells of YNiBi(100) on 2 of SrTe(100), with [001] along [001], in 44.6 Å² and 66 atoms; the film is strained by +3.9% and +3.9% in the plane and −1.5% along its normal", "values": {"valence_offset_eV": 1.98, "conduction_offset_eV": -0.0, "work_of_separation_J_per_m2": 1.31, "shortest_distance_across_A": 2.79, "interface_dipole_eV": 1.14, "alignment": "between types I and II, as the two conduction edges are nearly level"}, "standard_errors": {}, "definitions": {"valence_offset_eV": "The film's valence edge less the substrate's.", "conduction_offset_eV": "The film's conduction edge less the substrate's.", "work_of_separation_J_per_m2": "The energy to part the interface into two relaxed slabs, with the film still strained.", "shortest_distance_across_A": "The shortest distance between an atom of the substrate and one of the film.", "interface_dipole_eV": "How far joining raises the film's levels against the substrate's, from where a common vacuum level puts them."}, "search": ["the learned potential PET-MAD, with D3's dispersion, relaxed 32 placings, and has a work of separation of 1.29 J/m² for this one", "SrTe ends, before relaxing and in one cell of its face, in SrTe, SrTe at 3.3 Å", "YNiBi(100) is made neutral by a partly filled outer plane, and ends, before relaxing and in 2 cells of its face, in Ni, Y₂Bi₂ at 1.6 Å"], "other_endings": [], "bonding": "shortest distance across 2.79 Å (Ni–Te, the film's atom first); contacts within 1.17 times their covalent radii and 0.7 Å of both atoms' shortest: Ni–Te 4.5 per nm² at 2.79 Å, Ni–Sr 4.5 per nm² at 3.13 Å, Y–Te 4.5 per nm² at 3.16 Å, Bi–Sr 4.5 per nm² at 3.29 Å", "structure": {"cell_A": [[4.723, 4.723, 0.0], [-4.723, 4.723, 0.0], [0.0, 0.0, 53.76]], "symbols": "Sr Te Sr Te Sr Te Sr Te Sr Te Sr Te Sr Te Sr Te Sr Te Sr Te Sr Te Sr Te Ni Y Bi Y Bi Ni Ni Y Bi Y Bi Ni Ni Y Bi Y Bi Ni Ni Y Bi Y Bi Ni Ni Y Bi Y Bi Ni Ni Y Bi Y Bi Ni Ni Y Bi Y Bi Ni", "substrate_atoms": 24, "positions_from_the_learned_potential_A": [[-2.36, 7.09, 7.05], [-4.72, 4.73, 6.92], [-4.72, 4.73, 10.26], [2.36, 2.37, 10.31], [2.36, 2.36, 13.61], [-4.72, 4.72, 13.61], [0.0, 0.0, 16.95], [2.36, 2.36, 16.95], [2.31, 2.36, 20.25], [-0.01, 9.41, 20.28], [-0.02, 9.28, 23.54], [2.15, 2.35, 23.68], [-2.36, 2.36, 7.05], [0.0, 4.73, 6.92], [0.01, 4.73, 10.26], [-2.36, 2.37, 10.31], [-2.36, 2.36, 13.61], [0.0, 4.72, 13.61], [0.0, 4.72, 16.95], [2.36, 7.08, 16.95], [-2.34, 2.36, 20.25], [-0.01, 4.76, 20.29], [-0.02, 4.87, 23.54], [-2.2, 2.35, 23.67], [2.32, 4.71, 46.84], [2.32, 7.1, 45.76], [-0.08, 4.71, 45.92], [2.32, 2.32, 45.76], [-0.0, 9.44, 45.92], [-0.04, 7.07, 44.25], [-0.04, 2.35, 44.25], [4.68, 4.71, 42.69], [2.32, 2.34, 42.65], [-0.03, 4.71, 42.69], [2.32, 7.07, 42.65], [2.33, 4.7, 41.08], [-2.4, 4.7, 41.08], [2.33, 7.06, 39.5], [-0.04, 4.7, 39.5], [2.33, 2.34, 39.5], [4.69, 4.7, 39.5], [-0.04, 7.06, 37.92], [-0.04, 2.34, 37.92], [4.69, 4.7, 36.34], [2.33, 2.34, 36.34], [-0.04, 4.7, 36.34], [2.33, 7.06, 36.34], [2.33, 4.7, 34.76], [-2.4, 4.7, 34.76], [2.33, 7.06, 33.17], [-0.04, 4.7, 33.17], [2.33, 2.34, 33.17], [4.69, 4.7, 33.17], [-0.04, 7.06, 31.59], [-0.04, 2.34, 31.59], [4.69, 4.71, 30.01], [2.34, 2.34, 30.01], [-0.04, 4.69, 30.02], [2.32, 7.06, 30.01], [2.33, 4.71, 28.42], [-2.39, 4.71, 28.41], [2.29, 7.07, 26.82], [-0.03, 4.67, 26.87], [-2.36, 7.07, 26.82], [4.69, 4.74, 26.87], [-0.02, 2.35, 25.43]], "relaxed_positions_A": [[-2.36, 7.09, 7.05], [-4.72, 4.73, 6.92], [-4.72, 4.73, 10.26], [2.36, 2.37, 10.31], [2.36, 2.36, 13.61], [-4.72, 4.72, 13.61], [0.0, 0.0, 16.95], [2.36, 2.36, 16.95], [2.31, 2.36, 20.3], [-0.01, 9.4, 20.27], [-0.02, 9.28, 23.57], [2.15, 2.35, 23.67], [-2.36, 2.36, 7.05], [0.0, 4.73, 6.92], [0.01, 4.73, 10.26], [-2.36, 2.37, 10.31], [-2.36, 2.36, 13.61], [0.0, 4.72, 13.61], [0.0, 4.72, 16.95], [2.36, 7.08, 16.95], [-2.33, 2.36, 20.3], [-0.01, 4.76, 20.27], [-0.02, 4.87, 23.57], [-2.19, 2.35, 23.67], [2.33, 4.71, 46.82], [2.33, 7.11, 45.74], [-0.07, 4.72, 45.91], [2.33, 2.33, 45.74], [0.0, 9.44, 45.91], [-0.03, 7.07, 44.24], [-0.03, 2.35, 44.24], [4.69, 4.71, 42.68], [2.33, 2.35, 42.64], [-0.03, 4.71, 42.68], [2.33, 7.08, 42.64], [2.33, 4.71, 41.07], [-2.39, 4.71, 41.07], [2.33, 7.07, 39.49], [-0.03, 4.71, 39.49], [2.33, 2.35, 39.49], [4.69, 4.71, 39.49], [-0.03, 7.07, 37.91], [-0.03, 2.35, 37.91], [4.69, 4.71, 36.32], [2.33, 2.35, 36.32], [-0.03, 4.71, 36.32], [2.33, 7.07, 36.32], [2.33, 4.71, 34.74], [-2.39, 4.71, 34.74], [2.33, 7.07, 33.16], [-0.03, 4.71, 33.16], [2.33, 2.35, 33.16], [4.69, 4.71, 33.16], [-0.03, 7.07, 31.58], [-0.03, 2.35, 31.58], [4.7, 4.72, 30.0], [2.35, 2.35, 29.99], [-0.03, 4.7, 30.0], [2.32, 7.07, 29.99], [2.34, 4.71, 28.42], [-2.39, 4.71, 28.42], [2.31, 7.07, 26.82], [-0.02, 4.67, 26.85], [-2.36, 7.07, 26.82], [4.7, 4.75, 26.85], [-0.02, 2.35, 25.42]], "largest_force_eV_per_A": 0.019}, "notes_on_the_results": {"warnings": ["In the slab of YNiBi, the elements' potentials have shifted from the bulk's by amounts that differ by 0.43 eV, and their mean places its edges.", "YNiBi's bare levels, and so the dipole, are those of its partly filled plane, and may be far from a real surface's. So may the line-up, where the crystals hardly bond."]}, "run_times": ["structure search with the learned potential PET-MAD and D3 (66 atoms): 126 s on 16 vCPUs (Intel Xeon).", "r²SCAN+rVV10 potentials and edges of a bulk crystal in our DFT code, 2 runs (2 to 3 atoms): 7 to 10 s each on 16 vCPUs (AMD EPYC).", "HSE06 band edges of a bulk crystal in our DFT code, 2 runs (2 to 3 atoms): 7 to 12 s each on 16 vCPUs (AMD EPYC).", "r²SCAN+rVV10 relaxation of a slab in our DFT code, 3 runs (24 to 66 atoms): 20 to 517 s each on 16 vCPUs (AMD EPYC, Intel Xeon).", "r²SCAN+rVV10 single point of a slab in our DFT code, 3 runs (24 to 66 atoms): 22 to 133 s each on 16 vCPUs (Intel Xeon)."]}